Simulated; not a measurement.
{"formula": "GdAg3P2S8", "space_group": "C2/c", "property": "magnetic ground state among collinear orders", "method": {"name": "r²SCAN", "program": "dft", "known_error": "On compounds whose moments are Gd's in our tests, it told rightly whether a magnet has a net moment or is an antiferromagnet in 74 of 88, and gave a net moment to 14 of the 68 antiferromagnets. Its competing phases and elements may have used any of our builds. Put on one zero, their energies agreed within 0.13 meV per atom in nine of ten, but about one magnetic run in fifty ended in another state."}, "notes": ["The moments are spins alone, and a site's is that within a sphere whose radius is about 0.4 of its atom's shortest bond.", "The gap in r²SCAN is typically 20 to 30% too narrow, by our tests."], "caution": "Some of these results are doubtful; see the notes after them.", "structure": {"cell": {"a": 17.014, "b": 9.308, "c": 9.483, "beta": 123.32}, "sites": [["Ag", "4e", 0, 0.0694, 0.25], ["Ag", "8f", 0.1506, 0.1133, 0.773], ["Gd", "4e", 0, 0.4656, 0.25], ["P", "8f", 0.0986, 0.2563, 0.0677], ["S", "8f", 0.0415, 0.3209, 0.5788], ["S", "8f", 0.1252, 0.0524, 0.0219], ["S", "8f", 0.136, 0.261, 0.312], ["S", "8f", 0.1691, 0.4047, 0.0205]], "relaxed_in": "r²SCAN", "starting_structure": "a guess, made by putting other elements into another crystal's structure, and relaxing or resizing it with learned potentials"}, "values": {"magnetic_order": "ferromagnetic", "kind_of_order_is_decided_in_this_method": false, "net_moment_μB_per_formula_unit": 7.0, "magnetisation_T": 0.26, "site_moments_μB": {"Gd": 6.98}, "list_of_orders": [{"order": "spins opposed in none of the Gd–Gd pairs at 4.78 Å and half at 8.16 Å", "energy_meV_per_magnetic_atom": 0.0}, {"order": "parallel spins", "energy_meV_per_magnetic_atom": 0}, {"order": "spins opposed in none of the Gd–Gd pairs at 4.78 Å and all at 8.16 Å", "energy_meV_per_magnetic_atom": 0.0}, {"order": "spins opposed in half of the Gd–Gd pairs at 4.78 Å and all at 8.16 Å", "energy_meV_per_magnetic_atom": 0.2}, {"order": "spins opposed in all of the Gd–Gd pairs at 4.78 Å and half at 8.16 Å", "energy_meV_per_magnetic_atom": 0.4}]}, "ground_state": {"method": "r²SCAN", "program": "dft", "energy_above_hull_meV_per_atom": 0}, "notes_on_the_results": {"notes": ["By their coarse meshes of k-points, the list's energies can be several meV off.", "The lowest orders that were compared lie within 1 meV per magnetic atom of each other, so in this method the crystal would order only below about 10 K, if at all, unless other pairs of spins couple more strongly.", "The magnetic order is undecided, since the lowest states are too close to rank with confidence. One of them has opposed spins and no net moment, and the values are for another.", "This is the lowest state found from nine collinear starts. The list's distances and energies, per Gd, are from rougher runs with fewer k-points, on the structure relaxed from parallel spins. With the full k-points, and relaxed only where that promised a gain, the best other state lies within 0.1 meV per Gd of it. The list leaves out further states, from +0.2 up."]}}